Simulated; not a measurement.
{"formula": "Ba2GeSb2", "space_group": "P2_1/c", "property": "effective masses", "method": {"name": "r²SCAN+rVV10 without spin–orbit coupling or phonons, as the bare bands' conductivity masses, averaged over each edge's carriers at 300 K", "program": "The DFT code and BoltzTraP2 26.3.1", "known_error": "In our tests against HSE06 with spin–orbit coupling, r²SCAN's mean masses were 8% off for the electrons of 12 semiconductors and 13% off for the holes of nine, which were mostly too light."}, "notes": ["A carrier's mass is the harmonic mean over directions.", "The distance to the next band is the least at one k-point, among the states within 0.1 eV of the edge.", "Spin–orbit coupling on its heavy atoms can change the masses markedly.", "Coordinates of k are in the reciprocal axes of the conventional cell."], "caution": "The crystal's structure or ground state is in some doubt; see the notes after the results.", "values": {"electron_mass_mₑ": 0.51, "electron_masses_by_direction_mₑ": {"at 7° from c": 0.25, "along b": 0.91, "at 7° from the normal to the bc plane": 1.3}, "electron_density_of_states_mass_mₑ": 1.0, "effective_density_of_conduction_states_at_300_K_per_cm3": 2.6e+19, "conduction_bottom_at": "near k = (0.17, 0, 0.38)", "distance_to_the_next_conduction_band_eV": 0.15, "hole_mass_mₑ": 0.6, "hole_masses_by_direction_mₑ": {"at 9° from [101]": 0.47, "along b": 0.55, "at 17° from [10−1]": 0.99}, "hole_density_of_states_mass_mₑ": 0.58, "effective_density_of_valence_states_at_300_K_per_cm3": 1.1e+19, "valence_top_at": "Γ", "distance_to_the_next_valence_band_eV": 0.2}, "structure": {"cell": {"a": 9.227, "b": 10.134, "c": 8.077, "beta": 106.13}, "sites": [["Ba", "4e", 0.007, 0.1407, 0.2497], ["Ba", "4e", 0.4875, 0.1617, 0.1089], ["Ge", "4e", 0.3686, 0.5333, 0.9772], ["Sb", "4e", 0.2394, 0.0992, 0.6745], ["Sb", "4e", 0.2444, 0.6047, 0.6601]], "relaxed_in": "r²SCAN+rVV10", "starting_structure": "a guess, made by putting other elements into another crystal's structure, and relaxing or resizing it with learned potentials"}, "ground_state": {"method": "r²SCAN+rVV10", "program": "dft", "energy_above_hull_meV_per_atom": 0, "magnetic_order": "none"}, "notes_on_the_results": {"notes": ["The remaining notes are on the crystal's structure and ground state.", "In r²SCAN+rVV10, a gap as narrow as this crystal's is often half the real one, or less."]}, "run_times": {"this_property": ["r²SCAN+rVV10 single point with band energies, 7 runs (20 atoms, 36 k-points): from 8 s (bands at 1 k-point) to 77 s (bands at 320 k-points) on 16 vCPUs (AMD EPYC), summing to 5.5 min.", "BoltzTraP2, band interpolation and Boltzmann transport (20 atoms, 6 bands, 707 irreducible k-points): 14 s on 4 vCPUs (AMD EPYC).", "Together these used 89 vCPU-minutes."]}}